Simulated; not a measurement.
{"property": "nucleation of a metal on a surface: a small cluster, flat against heaped", "metal": "Cu", "atoms": 4, "substrate": "α-cristobalite SiO₂(101) with 4.9 NH₂ per nm²", "series": ["Cu clusters on α-cristobalite SiO₂(101) with 4.9 NH₂ per nm², by the number of atoms", "Clusters of 4 atoms on α-cristobalite SiO₂(101) with 4.9 NH₂ per nm², by the metal", "Clusters of 4 Cu atoms, by the substrate"], "slab": "The slab was cut from the bulk crystal, with two sheets of tetrahedra. Its lowest layers are held at the bulk's places, and their cut bonds are capped with H. Its top was annealed with the learned potential PET-MAD-S 1.6, and r²SCAN+rVV10 then chose among several forms. Its cell has 120 atoms. Its top sheet keeps the crystal's tilts. So a structure in which the slab's atoms have moved far can count some of that gain as binding.", "method": "Plane-wave PAW DFT, with a dipole correction, a 2×2 k-mesh and 0.03 eV of Gaussian smearing, from which the energies are extrapolated to none. r²SCAN+rVV10 (cutoff 570 eV) chose the structures. PBEsol (510 eV) and rev-vdW-DF2 (510 eV) relaxed those again wherever they give a value, with no wider search. All are on r²SCAN+rVV10's lattice. HSE06+D3(BJ) (510 eV) gives single points on r²SCAN+rVV10's structures. In the DFT code each final energy had a search for lower electronic states with collinear spins, which doesn't try every magnetic order. There is no spin–orbit, zero-point or thermal term, and no vibrations were calculated. The free atom is in each method's lowest state, which needn't be the real atom's.", "search": "The learned potentials PET-MAD-S v1.6.0 and PET-OMat-S v1.0.0 (with D3) and a third one relaxed 450 random, grown and altered starts, and any that split or came within 4.3 Å of its periodic image was dropped. r²SCAN+rVV10 at 450 eV on a 1×1 k-mesh shifted off Γ began to relax 15 of their low structures, and went on with 7, of which 3 had the full settings. A potential also chose some of the relaxations' steps, but every structure here ends on DFT's own forces (at most 0.06 eV/Å, or 0.08 in the other relaxed methods).", "definitions": "A cluster is heaped if an atom sits on top of others, or stands over 1.2 Å above one and clearly further from the slab, so an upright one counts. Any other is called flat, and can be tilted, puckered or even three-dimensional. Either may be a saddle. One under which a bond of the slab has parted counts apart, as reacted. Reactions, alloying and defects weren't searched for. But for their difference, the energies are of the lower of flat and heaped, and a positive binding is a gain.", "known_errors": "This method missed our own marks against measurements. In r²SCAN+rVV10, dimers' binding on metals had a median error of 47% (0.09 eV; always guessing the measured median gives 34%), too strong in 6 of 14, with the right sign in 10 of 11 changes over 0.1 eV. Lone atoms' binding, nearly all on metals, had a median error of 26% (0.53 eV; always guessing the measured median gives 15%), too strong in 21 of 26, with the right sign in 48 of 62 changes over 0.1 eV. Whether the flat cluster of six is the lower gave the observed wetting in 50 of 59 pairs, and wrongly said 'wets' in 9 and 'does not wet' in 0, while guessing that metals alone are wetted gets 50. No nitride, silica or passivated face was among these. A search of twice the effort from another seed, on 25 random pairs of this sort, ended over 0.1 eV lower for 8 of 129 structures and as much higher for 1 (by at most 1.2 eV, or 11% of that one's binding against free atoms). It found 6 forms that the first hadn't, and missed 3. With a denser mesh (and a metal one layer thicker) or a wider sheet, the binding per atom of 12 clusters of four against free atoms moved by at most 0.09 eV (2%). Heaped less flat moved by at most 0.11 eV (10% of its mean size), but for one case whose new search missed the lowest heap, by 2.0 eV.", "doubts": ["Some of these results are doubtful; see the notes after them."], "note": "Its flat form's atoms differ in height by 0.9 Å, so that form isn't a level layer.", "energies_eV": {"heaped less flat, for the whole cluster (positive if flat is lower)": {"r²SCAN+rVV10": 0.18, "PBEsol": 0.14, "rev-vdW-DF2": 0.02, "HSE06+D3(BJ)": 0.06}, "binding per atom, against lone adatoms": {"r²SCAN+rVV10": 1.27, "PBEsol": 1.26, "rev-vdW-DF2": 1.26, "HSE06+D3(BJ)": 1.2}, "binding of the last atom, against a lone adatom": {"r²SCAN+rVV10": 1.85, "PBEsol": 1.89, "rev-vdW-DF2": 1.79}, "energy per atom over the bulk metal": {"r²SCAN+rVV10": 1.8, "PBEsol": 1.76, "rev-vdW-DF2": 1.56}, "binding per atom, against free atoms": {"r²SCAN+rVV10": 2.34, "PBEsol": 2.32, "rev-vdW-DF2": 2.04, "HSE06+D3(BJ)": 1.92}, "binding against two clusters, of 2 and 2 atoms": {"r²SCAN+rVV10": 1.11, "PBEsol": 1.17, "rev-vdW-DF2": 0.91, "HSE06+D3(BJ)": 0.89}}, "agreement_on_the_sign": {"heaped less flat, for the whole cluster (positive if flat is lower)": "too close to tell, as a value is within 0.05 eV of zero", "binding per atom, against lone adatoms": "all 4 methods agree"}, "structures_in_r²SCAN+rVV10": {"surface_cell_ang": [[12.86, 0.0], [-2.05, 12.69]], "flat": {"shape": "planar", "raised_atoms": 0, "distances_between_neighbours_ang": [2.27, 2.36, 2.36, 2.38, 2.4], "each_atom's_nearest_in_the_slab_ang": ["N 2.07", "N 2.05", "H 2.39", "N 2.12"], "heights_over_the_clean_slab's_highest_atom_but_H_ang": [1.02, 0.73, 1.63, 0.76], "largest_move_of_a_slab_atom_but_H_ang": 0.47, "bader_charge_e": -0.09, "atoms'_Hirshfeld_moments_muB": [0.0, 0.0, 0.0, 0.0], "moment_of_the_cell_muB": 0.0, "highest_filled_and_lowest_empty_level_on_the_mesh_from_the_vacuum_eV": [-3.23, -1.67], "binding_within_the_cluster_lifted_off_and_frozen_eV": 6.71, "binding_of_that_frozen_cluster_to_the_slab_eV": 2.64, "distance_to_its_periodic_image_ang": 8.9, "atoms_from_its_middle_ang": ["Cu -1.08 -0.32 -0.02", "Cu 1.06 0.38 -0.30", "Cu -0.58 1.89 0.60", "Cu 0.61 -1.95 -0.28"], "nearest_slab_atoms_ang": ["N 2.53 1.37 -1.32", "N -2.84 -1.06 -0.82", "N 0.71 -4.00 -0.83", "H -0.99 3.88 -0.68", "H -2.69 -2.06 -0.67", "H 2.32 2.36 -1.19", "H 3.43 1.19 -0.88", "H -0.21 -4.38 -0.63", "H 1.41 -4.51 -0.30", "O -1.42 0.35 -2.60", "H -3.71 -0.80 -0.37", "Si 1.02 -3.72 -2.51", "Si -2.72 -0.58 -2.49", "O -0.25 -2.89 -3.04", "O 2.41 -2.91 -2.55", "Si 2.53 0.83 -2.98", "O 1.05 0.50 -3.52", "N -0.98 4.61 -1.40"]}, "heaped": {"shape": "planar", "raised_atoms": 2, "distances_between_neighbours_ang": [2.22, 2.31, 2.32, 2.45, 2.49], "each_atom's_nearest_in_the_slab_ang": ["N 1.98", "N 2.09", "H 2.53", "H 2.52"], "heights_over_the_clean_slab's_highest_atom_but_H_ang": [0.73, 0.94, 1.96, 2.17], "largest_move_of_a_slab_atom_but_H_ang": 0.55, "bader_charge_e": -0.08, "atoms'_Hirshfeld_moments_muB": [0.0, 0.0, 0.0, 0.0], "moment_of_the_cell_muB": 0.0, "highest_filled_and_lowest_empty_level_on_the_mesh_from_the_vacuum_eV": [-3.58, -2.11], "binding_within_the_cluster_lifted_off_and_frozen_eV": 6.69, "binding_of_that_frozen_cluster_to_the_slab_eV": 2.47, "distance_to_its_periodic_image_ang": 8.8, "atoms_from_its_middle_ang": ["Cu 0.88 0.36 -0.72", "Cu 0.26 -2.04 -0.51", "Cu -0.48 1.99 0.51", "Cu -0.67 -0.31 0.72"], "nearest_slab_atoms_ang": ["N 2.25 1.34 -1.78", "N 0.32 -3.98 -1.27", "H 2.03 2.33 -1.64", "H -2.50 -1.24 -0.73", "H 3.17 1.19 -1.39", "H -1.30 3.81 -1.04", "H -0.61 -4.38 -1.13", "H 1.00 -4.53 -0.75", "Si 0.66 -3.69 -2.95", "Si 2.19 0.82 -3.45", "O 2.02 -2.83 -2.93", "O -0.62 -2.85 -3.44", "O 0.69 0.46 -3.89"]}}, "states_in_HSE06+D3(BJ)": {"flat": {"moment_of_the_cell_muB": 0.0, "highest_filled_and_lowest_empty_level_on_the_mesh_from_the_vacuum_eV": [-3.29, -1.55]}, "heaped": {"moment_of_the_cell_muB": 0.0, "highest_filled_and_lowest_empty_level_on_the_mesh_from_the_vacuum_eV": [-3.63, -1.76]}, "clean slab": {"band_edges_from_the_vacuum_on_a_2x2_mesh_through_Gamma_eV": [-6.7, -0.61]}, "D3's_part_of_heaped_less_flat_which_can_jump_with_coordination_eV": 0.12}, "lone_adatom": {"binding_against_the_free_atom_eV": {"r²SCAN+rVV10": 1.07, "PBEsol": 1.05, "rev-vdW-DF2": 0.78, "HSE06+D3(BJ)": 0.72}, "in_r²SCAN+rVV10": {"each_atom's_nearest_in_the_slab_ang": ["N 2.06, N 2.07"], "heights_over_the_clean_slab's_highest_atom_but_H_ang": [0.45], "largest_move_of_a_slab_atom_but_H_ang": 0.19, "bader_charge_e": 0.01, "atoms'_Hirshfeld_moments_muB": [0.6], "moment_of_the_cell_muB": 1.0, "highest_filled_and_lowest_empty_level_on_the_mesh_from_the_vacuum_eV": [-2.31, -1.4]}}, "free_atom's_unpaired_electrons": {"r²SCAN+rVV10": 1.0, "PBEsol": 1.0, "rev-vdW-DF2": 1.0, "HSE06+D3(BJ)": 1.0}, "bulk_metal_cohesive_energy_eV": {"r²SCAN+rVV10": 4.14, "PBEsol": 4.08, "rev-vdW-DF2": 3.6}, "clean_slab_in_r²SCAN+rVV10": {"band_edges_from_the_vacuum_on_a_2x2_mesh_through_Gamma_eV": [-5.94, -0.5]}, "other_runs": "Those of the lone adatom, the clean slab and the other references are in this pair's record of two atoms, and each smaller cluster's in its own.", "notes_on_the_results": {"doubts": ["Under the flat cluster of 3, a slab atom over 4.5 Å away moved by 1.1 Å, so its energy may include a change of the surface itself.", "Under the heaped cluster of 3, a slab atom over 4.5 Å away moved by 1.1 Å, so its energy may include a change of the surface itself.", "Under the flat cluster, a slab atom over 4.5 Å away moved by 1.0 Å, so its energy may include a change of the surface itself.", "Under the heaped cluster, a slab atom over 4.5 Å away moved by 1.0 Å, so its energy may include a change of the surface itself."]}, "run_times": ["relaxations with a learned potential, and not DFT, 5 runs (124 atoms): 1 to 21 s each on one shared H100.", "search for a cluster's structures on the learned potential PET-MAD-S v1.6.0 (124 atoms): 897 s on 8 vCPUs (Intel Xeon).", "search for a cluster's structures on the learned potential PET-OMat-S v1.0.0 (124 atoms): 649 s on 8 vCPUs (Intel Xeon).", "r²SCAN+rVV10 points of a first look at a cluster, in the DFT code, 7 runs (124 atoms): 94 to 221 s each on 8 vCPUs (AMD EPYC, AMD EPYC 9755, Intel Xeon).", "r²SCAN+rVV10 points of a first look at a cluster (first steps chosen on PET-MAD-S v1.6.0, corrected to them), in the DFT code, 5 runs (124 atoms): 132 to 454 s each on 8 vCPUs (AMD EPYC, Intel Xeon).", "r²SCAN+rVV10 points of a first look at a cluster (first steps chosen on PET-OMat-S v1.0.0, corrected to them), in the DFT code, 3 runs (124 atoms): 179 to 438 s each on 8 vCPUs (AMD EPYC, Intel Xeon).", "r²SCAN+rVV10 points that relax a cluster, in the DFT code, 6 runs (124 atoms): 88 to 176 s each on 8 vCPUs (AMD EPYC, AMD EPYC 9755, Intel Xeon).", "r²SCAN+rVV10 points that relax a cluster (first steps chosen on PET-OMat-S v1.0.0, corrected to them), in the DFT code (124 atoms): 293 s on 8 vCPUs (Intel Xeon).", "r²SCAN+rVV10 points that relax a cluster, with the search for lower states, in the DFT code, 3 runs (124 atoms): 498 to 601 s each on 16 vCPUs (Intel Xeon 6975P-C).", "PBEsol points that relax a cluster, with the search for lower states, in the DFT code, 2 runs (124 atoms): 228 to 351 s each on 16 vCPUs (AMD EPYC 9755, Intel Xeon).", "rev-vdW-DF2 points that relax a cluster, with the search for lower states, in the DFT code, 2 runs (124 atoms): 203 to 263 s each on 16 vCPUs (Intel Xeon).", "HSE06+D3(BJ) single point of a cluster on its slab, with the search for lower states, in the DFT code, 2 runs (124 atoms): 1,841 to 3,017 s each on 32 vCPUs (AMD EPYC 9755).", "r²SCAN+rVV10 single points of a cluster lifted off its slab, with the search for lower states, in the DFT code, 2 runs (4 atoms): 78 to 81 s each on 8 vCPUs (AMD EPYC, Intel Xeon)."]}